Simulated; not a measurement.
{"material": "P-62m TaN(11-20) on I4₁/amd HfSiO₄(110)", "family": "metals on semiconductors and insulators", "design": {"substrate": "HfSiO4", "film": "TaN", "fit": 1}, "method": "One abrupt interface between two stoichiometric slabs in vacuum, at 0 K, with the film strained to the substrate. Indices are on the axes of each space group's standard setting. Each crystal was relaxed beforehand in r²SCAN+rVV10 in VASP. The learned potential PET-MAD ranked its faces and endings, and with D3 chose the arrangement, and but for magnetic metals and some other magnets set the film's thinning and inner displacements and each slab's far face, which DFT holds as they are. r²SCAN+rVV10 in our DFT code (PAW, 480 eV, dipole correction) relaxed up to 6 Å on each side of the interface, and the same atoms of each slab alone, for up to three pairs of endings. The values are those of the pair with the highest work of separation less the cost of its two cuts, which is the potential's less what the bare slabs gain in DFT. That pair's bare film is then compared, by its shape, with a table, made once beforehand, of the substrates that this library's calculations relaxed for the same cut of its face. Here the most like of them lies clearly above the lowest in a cell that tiles this one, of those with no more paired anions. So the film is also started from that lowest slab, strained to fit, and relaxed and run in the same way as the search's. It ends 0.13 J/m² lower, so the work of separation, the film's bare levels and the dipole are that film's. Band edges are those of the unstrained bulk crystals in HSE06, plus any spin–orbit shift, lined up by the atoms' potentials in each slab's middle, and followed to the interface along any field there. The spin–orbit shifts of HfSiO₄ are from r²SCAN in VASP.", "check_against_measurements": {"summary": "The barriers were compared with published measurements on 249 pairs, whatever face was measured and with a pair's two barriers related by its measured gap, and were 0.45 eV off for electrons and 0.53 for holes (root mean square), with the largest misses on wide gaps. Their differences between two substrates under one metal beat predicting none, though for electrons only narrowly without the gaps of over 5 eV, but those between two metals on one substrate didn't: they were 0.44 eV off against 0.38, though 70% of those measured at 0.2 eV or more had the right sign. The works were compared with those of 62 pairs, mostly from liquid drops on ceramics or glass and then raised by 28% (the median by which the solid metals' calculated surface energies exceed their liquids' measured surface tensions), and were 0.76 J/m² too high on average, most of all on nitrides, SiC and diamond, and their differences were worse than predicting none (1.04 against 0.54 J/m²). The dipole is unchecked. Where two metals' barriers were calculated to differ by 0.65 eV or more, the measured difference was typically a third of that, so a ranking of metals is the calculation's, and may not hold in real contacts. The 25 electron barriers that were calculated at 0.6 eV or less, with 1.5 eV or more for holes, were 0.5 eV too low on average. About a fifth of the library was added after this comparison: most of its magnets, ordered alloys and semimetals, every crystal of over 24 atoms, and those with Pr, Nd or a noble gas. Eleven electron barriers with those metals, seven of them Cr's, were then 0.77 eV off, or 0.43 without Cr on BN, which was 2.2 eV too low. Three more were stopped unfinished.", "properties": {"electron barrier": {"bar": "missed, with an error in a change of substrate of 0.63 eV, against a bar of 0.40 and 1.31 for predicting no change", "least_change_taken_as_resolved": "0.65 eV"}, "hole barrier": {"bar": "missed, with an error in a change of substrate of 0.80 eV, against a bar of 0.40 and 1.71 for predicting no change", "least_change_taken_as_resolved": "0.8 eV"}}, "failed": {"a barrier's change between two metals on one substrate": "an error of 0.44 eV, against a bar of 0.40 and 0.38 for predicting no change", "work of separation": "an error in a change of 1.04 J/m², against a bar of 0.45 and 0.54 for predicting no change"}}, "known_limit": "Against measurements of liquid metals on crystals with a gap, this method's works of separation did worse than predicting no change. They are those of ideal, clean faces, and can be many times the measured ones, above all on diamond, SiC and nitrides.", "warnings": ["Nothing tests how far the two crystals would react in time, or whether this interface could be grown. Other faces, endings or oxygen contents can give very different values."], "caution": "Some of these results are doubtful; see the notes after them.", "substrate": {"formula": "HfSiO4", "space_group": "I4_1/amd", "lattice_lengths_A": [6.557, 6.557, 5.963], "face": "(110)", "cells_in_the_ending": 1, "outer_planes_before_relaxing": "O₂, HfSi at 0.9 Å, O₂ at 1.7 Å, O₂ at 2.3 Å", "on_the_relaxed_bare_face": "each element's outermost atom lies at a depth of 0.0 Å for O, 0.8 Å for Si and 1.0 Å for Hf", "hse06_gap_eV": 7.28, "r2scan_rvv10_gap_without_spin_orbit_coupling_eV": 6.06, "spin_orbit_coupling_included": true, "bare_ionisation_energy_eV": 9.47, "bare_electron_affinity_eV": 2.19}, "film": {"formula": "TaN", "space_group": "P-62m", "lattice_lengths_A": [5.193, 5.193, 2.905], "face": "(11-20)", "cells_in_the_ending": 1, "outer_planes_before_relaxing": "N₂, N at 0.5 Å, Ta₃ at 1.0 Å, N₂ at 2.6 Å", "on_the_relaxed_bare_face": "each element's outermost atom lies at a depth of 0.0 Å for N and 0.6 Å for Ta", "note": "The lattice lengths are the unstrained crystal's, and the bare levels the strained film's.", "bare_work_function_eV": 5.14}, "fit": "2 cells of TaN(11-20) on 2 of HfSiO₄(110), with [0001] along [001], in 55.3 Å² and 156 atoms; the film is strained by +3.1% and +2.6% in the plane and −2.0% along its normal", "values": {"electron_barrier_eV": 3.2, "hole_barrier_eV": 4.08, "work_of_separation_J_per_m2": null, "shortest_distance_across_A": 1.73, "interface_dipole_eV": -0.24}, "standard_errors": {}, "definitions": {"electron_barrier_eV": "The substrate's conduction edge less the Fermi level.", "hole_barrier_eV": "The Fermi level less the substrate's valence edge.", "work_of_separation_J_per_m2": "The energy to part the interface into two relaxed slabs, with the film still strained.", "shortest_distance_across_A": "The shortest distance between an atom of the substrate and one of the film.", "interface_dipole_eV": "How far joining raises the film's levels against the substrate's, from where a common vacuum level puts them."}, "search": ["HfSiO₄ ends, before relaxing and in one cell of its face, in O₂, HfSi at 0.9 Å, O₂ at 1.7 Å, O₂ at 2.3 Å", "TaN ends, before relaxing and in one cell of its face, in N₂, N at 0.5 Å, Ta₃ at 1.0 Å, N₂ at 2.6 Å"], "other_endings": [], "bonding": "shortest distance across 1.73 Å (N–Si, the film's atom first); contacts within 1.17 times their covalent radii and 0.7 Å of both atoms' shortest: N–Si 3.6 per nm² at 1.73–1.88 Å, Ta–O 10.9 per nm² at 2.00–2.34 Å, N–Hf 3.6 per nm² at 2.11–2.20 Å", "structure": {"cell_A": [[3.225, 5.015, 0.0], [-7.8, 5.015, 0.0], [0.0, 0.0, 44.8]], "symbols": "O O Hf Si O O O O Hf Si O O O O Hf Si O O O O Hf Si O O O O Hf Si O O O O Hf Si O O O O Hf Si O O O O Hf Si O O O O Hf Si O O O O Hf Si O O O O Hf Si O O O O Hf Si O O O O Hf Si O O O O Hf Si O O O O Hf Si O O O O Hf Si O O Ta Ta Ta N N N Ta Ta Ta N N N Ta Ta Ta N N N Ta Ta Ta N N N Ta Ta Ta N N N Ta Ta Ta N N N Ta Ta Ta N N N Ta Ta Ta N N N Ta Ta Ta N N N Ta Ta Ta N N N", "substrate_atoms": 96, "positions_from_the_learned_potential_A": [[-3.63, 6.09, 7.23], [-0.93, 3.93, 7.22], [-5.05, 5.01, 8.27], [-3.43, 7.52, 8.01], [-4.78, 7.23, 8.96], [0.19, 2.81, 8.98], [-6.48, 5.44, 9.66], [1.9, 4.59, 9.67], [1.61, 2.51, 10.48], [-2.29, 5.02, 10.51], [-0.13, 1.36, 11.37], [-4.44, 8.67, 11.37], [0.61, 3.65, 11.96], [-5.18, 6.38, 11.96], [-3.43, 7.52, 12.82], [-5.04, 5.02, 12.82], [-0.84, 4.57, 13.68], [-3.74, 5.46, 13.68], [-4.88, 7.96, 14.28], [0.31, 2.07, 14.28], [-2.29, 5.02, 15.14], [1.61, 2.51, 15.14], [1.47, 3.88, 16.0], [-6.05, 6.15, 16.0], [-3.29, 6.15, 16.6], [-1.28, 3.88, 16.6], [-5.04, 5.02, 17.46], [-3.43, 7.52, 17.46], [-4.74, 7.08, 18.32], [0.16, 2.95, 18.32], [-6.5, 5.46, 18.92], [1.92, 4.57, 18.92], [1.61, 2.51, 19.78], [-2.29, 5.02, 19.78], [-0.11, 1.33, 20.68], [-4.44, 8.67, 20.65], [0.61, 3.6, 21.33], [-5.14, 6.39, 21.23], [-3.47, 7.57, 22.09], [-5.03, 5.04, 22.1], [-0.87, 4.63, 23.01], [-3.78, 5.54, 23.03], [-5.15, 8.0, 23.56], [0.24, 2.02, 23.77], [-4.58, 9.93, 24.34], [-6.22, 7.36, 24.63], [-3.95, 8.47, 25.65], [-5.68, 5.93, 25.28], [-1.34, 1.08, 7.23], [-3.21, 8.94, 7.22], [0.47, 5.01, 8.27], [-1.14, 2.51, 8.01], [-2.49, 2.21, 8.96], [-2.1, 7.83, 8.98], [-0.97, 5.44, 9.66], [-3.61, 4.59, 9.67], [-3.9, 2.51, 10.48], [-0.0, 0.0, 10.51], [-2.42, 6.38, 11.37], [-2.15, 3.65, 11.37], [-4.91, 3.65, 11.96], [0.33, 6.38, 11.96], [-1.14, 2.51, 12.82], [0.47, 5.02, 12.82], [-6.35, 4.57, 13.68], [1.77, 5.46, 13.68], [-2.6, 2.95, 14.28], [-1.98, 7.08, 14.28], [3.22, 5.02, 15.14], [-3.9, 2.51, 15.14], [-4.04, 3.88, 16.0], [-0.54, 6.15, 16.0], [-1.0, 1.14, 16.6], [-3.57, 8.89, 16.6], [0.47, 5.02, 17.46], [-1.14, 2.51, 17.46], [-2.45, 2.07, 18.32], [-2.13, 7.96, 18.32], [-0.98, 5.46, 18.92], [-3.59, 4.57, 18.92], [-0.68, 7.52, 19.78], [3.22, 5.02, 19.78], [-2.42, 6.37, 20.69], [-2.13, 3.64, 20.63], [-4.9, 3.66, 21.27], [0.4, 6.28, 21.14], [-1.14, 2.48, 22.09], [0.44, 5.0, 22.12], [-6.38, 4.62, 22.9], [1.69, 5.44, 23.06], [-2.77, 2.83, 23.17], [-2.05, 7.38, 23.72], [-2.26, 5.36, 24.41], [-3.76, 2.6, 24.38], [-3.06, 3.75, 25.31], [-0.56, 6.24, 25.26], [-6.3, 4.52, 37.58], [-0.38, 2.49, 37.15], [-2.82, 4.06, 37.15], [-2.4, 2.02, 37.43], [0.09, 0.41, 36.53], [-4.9, 3.62, 36.52], [-2.41, 2.02, 35.01], [-4.22, 4.96, 34.9], [1.02, 1.59, 34.91], [-6.31, 4.53, 34.35], [-3.92, 2.99, 33.96], [-0.89, 1.05, 33.96], [-6.3, 4.53, 32.36], [-0.3, 2.44, 32.37], [-2.9, 4.11, 32.38], [-2.4, 2.02, 31.84], [-0.03, 0.48, 31.39], [-4.78, 3.56, 31.4], [-2.39, 1.99, 29.73], [-4.24, 4.99, 29.85], [-6.74, 6.59, 29.8], [-6.29, 4.53, 29.19], [-4.0, 3.02, 29.0], [-0.79, 0.97, 28.89], [-6.37, 4.63, 27.11], [-0.34, 2.44, 27.36], [-3.02, 4.13, 27.4], [-2.43, 2.04, 27.35], [-0.35, 0.7, 26.26], [-4.89, 3.47, 26.75], [-4.69, 7.03, 37.58], [1.23, 5.0, 37.15], [-1.21, 6.57, 37.15], [-0.79, 4.53, 37.43], [1.7, 2.92, 36.53], [-3.29, 6.13, 36.52], [-0.8, 4.53, 35.01], [-2.61, 7.47, 34.9], [2.63, 4.1, 34.91], [-4.69, 7.04, 34.35], [-2.31, 5.5, 33.96], [0.72, 3.55, 33.96], [-4.69, 7.04, 32.36], [1.31, 4.95, 32.37], [-1.29, 6.62, 32.38], [-0.79, 4.53, 31.84], [1.58, 2.99, 31.39], [-3.17, 6.07, 31.4], [-0.78, 4.51, 29.75], [-2.62, 7.48, 29.87], [-5.13, 9.08, 29.8], [-4.66, 7.05, 29.13], [-2.37, 5.55, 28.94], [0.81, 3.5, 28.86], [-4.68, 7.11, 27.04], [1.27, 4.95, 27.33], [-1.29, 6.59, 27.39], [-0.86, 4.47, 27.15], [1.34, 3.18, 26.14], [-3.08, 6.04, 26.41]], "relaxed_positions_A": [[-3.63, 6.09, 7.23], [-0.93, 3.93, 7.22], [-5.05, 5.01, 8.27], [-3.43, 7.52, 8.01], [-4.78, 7.23, 8.96], [0.19, 2.81, 8.98], [-6.48, 5.44, 9.66], [1.9, 4.59, 9.67], [1.61, 2.51, 10.48], [-2.29, 5.02, 10.51], [-0.13, 1.36, 11.37], [-4.44, 8.67, 11.37], [0.61, 3.65, 11.96], [-5.18, 6.38, 11.96], [-3.43, 7.52, 12.82], [-5.04, 5.02, 12.82], [-0.84, 4.57, 13.68], [-3.74, 5.46, 13.68], [-4.88, 7.96, 14.28], [0.31, 2.07, 14.28], [-2.29, 5.02, 15.14], [1.61, 2.51, 15.14], [1.47, 3.88, 16.0], [-6.05, 6.15, 16.0], [-3.29, 6.15, 16.6], [-1.28, 3.88, 16.6], [-5.04, 5.02, 17.46], [-3.43, 7.52, 17.46], [-4.74, 7.08, 18.32], [0.16, 2.95, 18.32], [-6.5, 5.46, 18.92], [1.92, 4.57, 18.92], [1.61, 2.51, 19.78], [-2.29, 5.02, 19.78], [-0.14, 1.35, 20.68], [-4.43, 8.66, 20.63], [0.64, 3.6, 21.28], [-5.15, 6.38, 21.2], [-3.43, 7.55, 22.11], [-5.02, 5.03, 22.06], [-0.82, 4.55, 22.92], [-3.79, 5.56, 22.99], [-5.14, 8.01, 23.51], [0.26, 1.98, 23.77], [-4.54, 9.9, 24.3], [-6.17, 7.32, 24.59], [-3.82, 8.39, 25.55], [-5.59, 5.89, 25.22], [-1.34, 1.08, 7.23], [-3.21, 8.94, 7.22], [0.47, 5.01, 8.27], [-1.14, 2.51, 8.01], [-2.49, 2.21, 8.96], [-2.1, 7.83, 8.98], [-0.97, 5.44, 9.66], [-3.61, 4.59, 9.67], [-3.9, 2.51, 10.48], [-0.0, 0.0, 10.51], [-2.42, 6.38, 11.37], [-2.15, 3.65, 11.37], [-4.91, 3.65, 11.96], [0.33, 6.38, 11.96], [-1.14, 2.51, 12.82], [0.47, 5.02, 12.82], [-6.35, 4.57, 13.68], [1.77, 5.46, 13.68], [-2.6, 2.95, 14.28], [-1.98, 7.08, 14.28], [3.22, 5.02, 15.14], [-3.9, 2.51, 15.14], [-4.04, 3.88, 16.0], [-0.54, 6.15, 16.0], [-1.0, 1.14, 16.6], [-3.57, 8.89, 16.6], [0.47, 5.02, 17.46], [-1.14, 2.51, 17.46], [-2.45, 2.07, 18.32], [-2.13, 7.96, 18.32], [-0.98, 5.46, 18.92], [-3.59, 4.57, 18.92], [-0.68, 7.52, 19.78], [3.22, 5.02, 19.78], [-2.42, 6.37, 20.67], [-2.12, 3.63, 20.61], [-4.9, 3.66, 21.22], [0.38, 6.32, 21.17], [-1.21, 2.51, 22.15], [0.49, 4.99, 22.08], [-6.37, 4.61, 22.87], [1.69, 5.48, 23.06], [-2.9, 3.05, 23.21], [-2.03, 7.3, 23.66], [-2.2, 5.26, 24.27], [-3.79, 2.71, 24.57], [-2.29, 3.52, 25.34], [-0.48, 6.16, 25.14], [-6.21, 4.49, 37.46], [-0.29, 2.46, 37.03], [-2.72, 4.03, 37.03], [-2.31, 1.99, 37.3], [0.18, 0.38, 36.4], [-4.81, 3.59, 36.39], [-2.31, 1.98, 34.89], [-4.12, 4.92, 34.77], [1.12, 1.55, 34.78], [-6.21, 4.49, 34.22], [-3.83, 2.96, 33.83], [-0.79, 1.01, 33.83], [-6.21, 4.49, 32.23], [-0.2, 2.4, 32.25], [-2.81, 4.07, 32.25], [-2.31, 1.98, 31.71], [0.06, 0.44, 31.27], [-4.68, 3.53, 31.27], [-2.28, 2.06, 29.63], [-4.17, 4.96, 29.71], [-6.65, 6.54, 29.71], [-6.21, 4.5, 29.07], [-3.94, 3.03, 28.76], [-0.7, 0.97, 28.82], [-6.19, 4.51, 26.97], [-0.25, 2.4, 27.27], [-2.84, 4.07, 27.23], [-2.35, 1.9, 27.28], [-0.17, 0.61, 26.27], [-4.56, 3.41, 26.13], [-4.59, 6.99, 37.46], [1.33, 4.96, 37.03], [-1.11, 6.53, 37.03], [-0.7, 4.5, 37.3], [1.8, 2.89, 36.4], [-3.19, 6.1, 36.39], [-0.7, 4.49, 34.89], [-2.51, 7.43, 34.77], [2.73, 4.06, 34.78], [-4.6, 7.0, 34.22], [-2.21, 5.47, 33.83], [0.82, 3.52, 33.83], [-4.6, 7.0, 32.23], [1.41, 4.91, 32.25], [-1.19, 6.58, 32.25], [-0.7, 4.49, 31.71], [1.68, 2.95, 31.27], [-3.07, 6.04, 31.27], [-0.75, 4.43, 29.63], [-2.54, 7.46, 29.7], [-5.04, 9.05, 29.7], [-4.59, 7.0, 29.06], [-2.31, 5.53, 28.79], [0.9, 3.44, 28.78], [-4.54, 7.04, 26.95], [1.4, 4.9, 27.26], [-1.25, 6.58, 27.17], [-0.69, 4.52, 27.19], [1.44, 3.14, 26.09], [-2.97, 5.93, 26.22]], "largest_force_eV_per_A": 0.07}, "notes_on_the_results": {"warnings": ["The joined cell has rearranged, moving an atom of O in HfSiO₄ by 2.6 Å, and another search could end elsewhere.", "The crystals have begun to react or mix, and the values include that. These atoms have lost at least half of their shortest bonds to their own crystal, and are bonded to the other: 1 O of HfSiO₄ (from Si to Ta).", "Alone, the slab of TaN has rearranged, moving an atom of Ta by 1.5 Å. Its bare levels are that slab's, and the work is measured against it.", "The joined cell is the search's own, and wasn't started again from the lower bare film, so it may not be the lowest. A lower one would have a higher work, and could have another line-up and dipole.", "The comparison with measurements had each search's own bare slabs and joined cell, so it doesn't test a work that is found this way."], "why_null": "Values of work_of_separation_J_per_m2 that aren't known to be sound are left out."}, "run_times": ["structure search with the learned potential PET-MAD and D3 (156 atoms): 540 s on 16 vCPUs (AMD EPYC).", "r²SCAN+rVV10 potentials and edges of a bulk crystal in our DFT code (12 atoms): 7 s on 16 vCPUs (AMD EPYC).", "HSE06 band edges of a bulk crystal in our DFT code (12 atoms): 29 s on 16 vCPUs (Intel Xeon).", "r²SCAN+rVV10 relaxation of a slab in our DFT code, 3 runs (60 to 156 atoms): 73 to 1,101 s each on 16 vCPUs (AMD EPYC, Intel Xeon).", "r²SCAN+rVV10 single point of a slab in our DFT code, 3 runs (60 to 156 atoms): 44 to 358 s each on 16 vCPUs (AMD EPYC, Intel Xeon).", "r²SCAN+rVV10 relaxation of the film that starts from the table's slab in our DFT code (60 atoms): 94 s on 16 vCPUs (Intel Xeon).", "r²SCAN+rVV10 single point of the film that starts from the table's slab in our DFT code (60 atoms): 41 s on 16 vCPUs (Intel Xeon).", "HSE06 band edges of HfSiO₄, at listed points and over the zone, in our DFT code (12 atoms): 19 s on 16 vCPUs (AMD EPYC)."]}